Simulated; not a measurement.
{"material": "P4/mmm FePt(101) on P4₂/mnm MgSb₂O₆(001)", "family": "metals on semiconductors and insulators", "design": {"substrate": "MgSb2O6", "film": "FePt", "fit": 1}, "method": "One abrupt interface between two stoichiometric slabs in vacuum, at 0 K, with the film strained to the substrate. Indices are on the axes of each space group's standard setting. Each crystal was relaxed beforehand in r²SCAN+rVV10 in VASP. The learned potential PET-MAD ranked its faces and endings, and with D3 chose the arrangement, and but for magnetic metals and some other magnets set the film's thinning and inner displacements and each slab's far face, which DFT holds as they are. r²SCAN+rVV10 in our DFT code (PAW, 480 eV, dipole correction) relaxed up to 6 Å on each side of the interface, and the same atoms of each slab alone, for up to three pairs of endings. The values are those of the pair with the highest work of separation less the cost of its two cuts, which is the potential's less what the bare slabs gain in DFT. Band edges are those of the unstrained bulk crystals in HSE06, plus any spin–orbit shift from r²SCAN in VASP, lined up by the atoms' potentials in each slab's middle, and followed to the interface along any field there.", "check_against_measurements": {"summary": "The barriers were compared with published measurements on 249 pairs, whatever face was measured and with a pair's two barriers related by its measured gap, and were 0.45 eV off for electrons and 0.53 for holes (root mean square), with the largest misses on wide gaps. Their differences between two substrates under one metal beat predicting none, though for electrons only narrowly without the gaps of over 5 eV, but those between two metals on one substrate didn't: they were 0.44 eV off against 0.38, though 70% of those measured at 0.2 eV or more had the right sign. The works were compared with those of 62 pairs, mostly from liquid drops on ceramics or glass and then raised by 28% (the median by which the solid metals' calculated surface energies exceed their liquids' measured surface tensions), and were 0.76 J/m² too high on average, most of all on nitrides, SiC and diamond, and their differences were worse than predicting none (1.04 against 0.54 J/m²). The dipole is unchecked. Where two metals' barriers were calculated to differ by 0.65 eV or more, the measured difference was typically a third of that, so a ranking of metals is the calculation's, and may not hold in real contacts. The 25 electron barriers that were calculated at 0.6 eV or less, with 1.5 eV or more for holes, were 0.5 eV too low on average. About a fifth of the library was added after this comparison: most of its magnets, ordered alloys and semimetals, every crystal of over 24 atoms, and those with Pr, Nd or a noble gas. Eleven electron barriers with those metals, seven of them Cr's, were then 0.77 eV off, or 0.43 without Cr on BN, which was 2.2 eV too low. Three more were stopped unfinished.", "properties": {"electron barrier": {"bar": "missed, with an error in a change of substrate of 0.63 eV, against a bar of 0.40 and 1.31 for predicting no change", "least_change_taken_as_resolved": "0.65 eV"}, "hole barrier": {"bar": "missed, with an error in a change of substrate of 0.80 eV, against a bar of 0.40 and 1.71 for predicting no change", "least_change_taken_as_resolved": "0.8 eV"}}, "failed": {"a barrier's change between two metals on one substrate": "an error of 0.44 eV, against a bar of 0.40 and 0.38 for predicting no change", "work of separation": "an error in a change of 1.04 J/m², against a bar of 0.45 and 0.54 for predicting no change"}}, "known_limit": "Against measurements of liquid metals on crystals with a gap, this method's works of separation did worse than predicting no change. They are those of ideal, clean faces, and can be many times the measured ones, above all on diamond, SiC and nitrides.", "warnings": ["Nothing tests how far the two crystals would react in time, or whether this interface could be grown. Other faces, endings or oxygen contents can give very different values."], "caution": "Some of these results are doubtful; see the notes after them.", "substrate": {"formula": "MgSb2O6", "space_group": "P4_2/mnm", "lattice_lengths_A": [4.65, 4.65, 9.254], "face": "(001)", "cells_in_the_ending": 1, "outer_planes_before_relaxing": "SbO₂, MgO₂ at 1.6 Å", "on_the_relaxed_bare_face": "each element's outermost atom lies at a depth of 0.0 Å for O, 0.4 Å for Sb and 1.6 Å for Mg", "hse06_gap_eV": 3.27, "r2scan_rvv10_gap_without_spin_orbit_coupling_eV": 2.16, "spin_orbit_coupling_included": true, "bare_ionisation_energy_eV": 8.27, "bare_electron_affinity_eV": 5.0}, "film": {"formula": "FePt", "space_group": "P4/mmm", "lattice_lengths_A": [2.727, 2.727, 3.709], "face": "(101)", "cells_in_the_ending": 1, "outer_planes_before_relaxing": "FePt, FePt at 2.2 Å", "on_the_relaxed_bare_face": "each element's outermost atom lies at a depth of 0.0 Å for Fe and 0.3 Å for Pt", "note": "The lattice lengths are the unstrained crystal's, and the bare levels the strained film's.", "bare_work_function_eV": 4.78}, "fit": "5 cells of FePt(101) on 3 of MgSb₂O₆(001), with [10-1] along [100], in 64.9 Å² and 168 atoms; the film is strained by +2.3% and +1.0% in the plane and −1.8% along its normal", "values": {"electron_barrier_eV": 0.81, "hole_barrier_eV": 2.46, "work_of_separation_J_per_m2": 2.71, "shortest_distance_across_A": 1.8, "interface_dipole_eV": -1.03}, "standard_errors": {}, "definitions": {"electron_barrier_eV": "The substrate's conduction edge less the Fermi level.", "hole_barrier_eV": "The Fermi level less the substrate's valence edge.", "work_of_separation_J_per_m2": "The energy to part the interface into two relaxed slabs, with the film still strained.", "shortest_distance_across_A": "The shortest distance between an atom of the substrate and one of the film.", "interface_dipole_eV": "How far joining raises the film's levels against the substrate's, from where a common vacuum level puts them."}, "search": ["the learned potential PET-MAD, with D3's dispersion, relaxed 32 placings, and has a work of separation of 3.41 J/m² for this one", "MgSb₂O₆ ends, before relaxing and in one cell of its face, in SbO₂, MgO₂ at 1.6 Å", "FePt ends, before relaxing and in one cell of its face, in FePt, FePt at 2.2 Å", "FePt's (101) is (111) on the fcc-like axes that are often used for it", "the potential has no spin, and was given Cr in place of Fe", "in the search, ferromagnetic FePt kept its bulk's structure throughout"], "other_endings": [], "bonding": "shortest distance across 1.80 Å (Fe–O, the film's atom first); contacts within 1.17 times their covalent radii and 0.7 Å of both atoms' shortest: Fe–O 10.8 per nm² at 1.80–2.00 Å, Pt–O 1.5 per nm² at 2.22 Å, Pt–Sb 4.6 per nm² at 2.60–2.88 Å", "structure": {"cell_A": [[4.65, 0.0, 0.0], [0.0, 13.951, 0.0], [0.0, 0.0, 44.8]], "symbols": "O O Sb Mg O O Sb O O O O Sb Mg O O Sb O O O O Sb Mg O O Sb O O O O Sb Mg O O Sb O O O O Sb Mg O O Sb O O O O Sb Mg O O Sb O O O O Sb Mg O O Sb O O O O Sb Mg O O Sb O O O O Sb Mg O O Sb O O O O Sb Mg O O Sb O O O O Sb Mg O O Sb O O O O Sb Mg O O Sb O O Fe Pt Fe Pt Fe Pt Fe Pt Fe Pt Fe Pt Fe Pt Fe Pt Fe Pt Fe Pt Fe Pt Fe Pt Fe Pt Fe Pt Fe Pt Fe Pt Fe Pt Fe Pt Fe Pt Fe Pt Fe Pt Fe Pt Fe Pt Fe Pt Fe Pt Fe Pt Fe Pt Fe Pt Fe Pt Fe Pt", "substrate_atoms": 108, "positions_from_the_learned_potential_A": [[3.37, 3.37, 7.2], [1.28, 1.28, 7.2], [0.0, 13.95, 7.64], [2.32, 2.32, 8.82], [3.74, 0.91, 9.12], [0.91, 3.73, 9.12], [0.0, 13.95, 10.65], [1.4, 1.4, 10.61], [3.24, 3.25, 10.61], [3.73, 0.92, 12.12], [0.92, 3.73, 12.12], [2.33, 2.32, 12.11], [0.0, 0.0, 13.68], [3.21, 3.21, 13.68], [1.44, 1.44, 13.68], [2.33, 2.33, 15.23], [0.92, 3.73, 15.27], [3.73, 0.92, 15.27], [3.25, 3.25, 16.72], [1.4, 1.4, 16.72], [0.0, 0.0, 16.76], [2.33, 2.33, 18.31], [3.76, 0.89, 18.31], [0.89, 3.76, 18.31], [4.65, 0.0, 19.86], [1.42, 1.38, 19.9], [3.23, 3.27, 19.9], [3.77, 0.97, 21.39], [0.89, 3.71, 21.41], [2.31, 2.34, 21.36], [4.62, 0.06, 23.06], [3.24, 3.31, 22.87], [1.58, 1.37, 22.99], [2.6, 2.33, 24.44], [4.37, 3.78, 25.17], [4.07, 1.11, 24.82], [3.37, 8.02, 7.2], [1.28, 5.93, 7.2], [0.0, 4.65, 7.64], [2.32, 6.97, 8.82], [3.74, 5.56, 9.12], [0.91, 8.38, 9.12], [0.0, 4.65, 10.65], [1.4, 6.05, 10.61], [3.24, 7.9, 10.61], [3.73, 5.57, 12.12], [0.92, 8.38, 12.12], [2.33, 6.97, 12.11], [0.0, 4.65, 13.68], [3.21, 7.86, 13.68], [1.44, 6.09, 13.68], [2.33, 6.98, 15.23], [0.92, 8.38, 15.27], [3.73, 5.57, 15.27], [3.25, 7.9, 16.72], [1.4, 6.05, 16.72], [0.0, 4.65, 16.76], [2.33, 6.98, 18.31], [3.76, 5.54, 18.31], [0.89, 8.41, 18.31], [0.01, 4.64, 19.86], [1.44, 6.02, 19.89], [3.2, 7.93, 19.88], [3.8, 5.64, 21.37], [0.85, 8.32, 21.36], [2.32, 6.97, 21.35], [4.56, 4.84, 23.11], [3.11, 7.98, 22.87], [1.58, 5.95, 22.93], [2.4, 6.96, 24.47], [0.12, 8.2, 25.81], [4.12, 6.18, 24.69], [3.37, 12.67, 7.2], [1.28, 10.58, 7.2], [0.0, 9.3, 7.64], [2.32, 11.62, 8.82], [3.74, 10.21, 9.12], [0.91, 13.04, 9.12], [0.0, 9.3, 10.65], [1.4, 10.7, 10.61], [3.24, 12.55, 10.61], [3.73, 10.22, 12.12], [0.92, 13.03, 12.12], [2.33, 11.63, 12.11], [0.0, 9.3, 13.68], [3.21, 12.51, 13.68], [1.44, 10.74, 13.68], [2.33, 11.63, 15.23], [0.92, 13.03, 15.27], [3.73, 10.22, 15.27], [3.25, 12.55, 16.72], [1.4, 10.7, 16.72], [0.0, 9.3, 16.76], [2.33, 11.63, 18.31], [3.76, 10.19, 18.31], [0.89, 13.06, 18.31], [4.64, 9.3, 19.84], [1.41, 10.69, 19.89], [3.21, 12.59, 19.9], [3.76, 10.28, 21.32], [0.88, 13.03, 21.41], [2.3, 11.64, 21.36], [4.61, 9.33, 22.89], [3.18, 12.54, 22.92], [1.51, 10.65, 22.9], [2.61, 11.38, 24.43], [4.38, 12.53, 25.17], [3.93, 10.01, 24.6], [0.76, 9.58, 37.6], [3.08, 10.97, 37.6], [2.39, 9.58, 35.44], [0.06, 10.97, 35.44], [4.02, 9.58, 33.28], [1.69, 10.97, 33.28], [1.0, 9.58, 31.13], [3.33, 10.97, 31.13], [2.63, 9.58, 28.97], [0.31, 10.97, 28.97], [4.26, 9.58, 26.81], [1.94, 10.97, 26.81], [0.76, 12.37, 37.6], [3.08, 13.76, 37.6], [2.39, 12.37, 35.44], [0.06, 13.76, 35.44], [4.02, 12.37, 33.28], [1.69, 13.76, 33.28], [1.0, 12.37, 31.13], [3.33, 13.76, 31.13], [2.63, 12.37, 28.97], [0.31, 13.76, 28.97], [4.26, 12.37, 26.81], [1.94, 13.76, 26.81], [0.76, 1.21, 37.6], [3.08, 2.6, 37.6], [2.39, 1.21, 35.44], [0.06, 2.6, 35.44], [4.02, 1.21, 33.28], [1.69, 2.6, 33.28], [1.0, 1.21, 31.13], [3.33, 2.6, 31.13], [2.63, 1.21, 28.97], [0.31, 2.6, 28.97], [4.26, 1.21, 26.81], [1.94, 2.6, 26.81], [0.76, 4.0, 37.6], [3.08, 5.39, 37.6], [2.39, 4.0, 35.44], [0.06, 5.39, 35.44], [4.02, 4.0, 33.28], [1.69, 5.39, 33.28], [1.0, 4.0, 31.13], [3.33, 5.39, 31.13], [2.63, 4.0, 28.97], [0.31, 5.39, 28.97], [4.26, 4.0, 26.81], [1.94, 5.39, 26.81], [0.76, 6.79, 37.6], [3.08, 8.18, 37.6], [2.39, 6.79, 35.44], [0.06, 8.18, 35.44], [4.02, 6.79, 33.28], [1.69, 8.18, 33.28], [1.0, 6.79, 31.13], [3.33, 8.18, 31.13], [2.63, 6.79, 28.97], [0.31, 8.18, 28.97], [4.26, 6.79, 26.81], [1.94, 8.18, 26.81]], "relaxed_positions_A": [[3.37, 3.37, 7.2], [1.28, 1.28, 7.2], [0.0, 13.95, 7.64], [2.32, 2.32, 8.82], [3.74, 0.91, 9.12], [0.91, 3.73, 9.12], [0.0, 13.95, 10.65], [1.4, 1.4, 10.61], [3.24, 3.25, 10.61], [3.73, 0.92, 12.12], [0.92, 3.73, 12.12], [2.33, 2.32, 12.11], [0.0, 0.0, 13.68], [3.21, 3.21, 13.68], [1.44, 1.44, 13.68], [2.33, 2.33, 15.23], [0.92, 3.73, 15.27], [3.73, 0.92, 15.27], [3.25, 3.25, 16.72], [1.4, 1.4, 16.72], [0.0, 0.0, 16.76], [2.33, 2.33, 18.31], [3.76, 0.89, 18.31], [0.89, 3.76, 18.31], [4.64, 0.0, 19.88], [1.42, 1.38, 19.91], [3.21, 3.25, 19.9], [3.81, 1.0, 21.39], [0.87, 3.7, 21.39], [2.3, 2.32, 21.4], [4.7, -0.01, 23.07], [3.15, 3.42, 22.82], [1.59, 1.41, 23.04], [2.74, 2.44, 24.48], [4.61, 3.49, 24.82], [3.95, 0.94, 24.66], [3.37, 8.02, 7.2], [1.28, 5.93, 7.2], [0.0, 4.65, 7.64], [2.32, 6.97, 8.82], [3.74, 5.56, 9.12], [0.91, 8.38, 9.12], [0.0, 4.65, 10.65], [1.4, 6.05, 10.61], [3.24, 7.9, 10.61], [3.73, 5.57, 12.12], [0.92, 8.38, 12.12], [2.33, 6.97, 12.11], [0.0, 4.65, 13.68], [3.21, 7.86, 13.68], [1.44, 6.09, 13.68], [2.33, 6.98, 15.23], [0.92, 8.38, 15.27], [3.73, 5.57, 15.27], [3.25, 7.9, 16.72], [1.4, 6.05, 16.72], [0.0, 4.65, 16.76], [2.33, 6.98, 18.31], [3.76, 5.54, 18.31], [0.89, 8.41, 18.31], [-0.01, 4.63, 19.87], [1.43, 6.01, 19.88], [3.25, 7.91, 19.86], [3.79, 5.61, 21.36], [0.95, 8.38, 21.33], [2.35, 6.96, 21.32], [4.67, 4.75, 23.1], [3.33, 7.92, 22.75], [1.57, 6.1, 22.96], [2.52, 7.17, 24.4], [0.62, 8.13, 25.74], [4.01, 5.96, 24.75], [3.37, 12.67, 7.2], [1.28, 10.58, 7.2], [0.0, 9.3, 7.64], [2.32, 11.62, 8.82], [3.74, 10.21, 9.12], [0.91, 13.04, 9.12], [0.0, 9.3, 10.65], [1.4, 10.7, 10.61], [3.24, 12.55, 10.61], [3.73, 10.22, 12.12], [0.92, 13.03, 12.12], [2.33, 11.63, 12.11], [0.0, 9.3, 13.68], [3.21, 12.51, 13.68], [1.44, 10.74, 13.68], [2.33, 11.63, 15.23], [0.92, 13.03, 15.27], [3.73, 10.22, 15.27], [3.25, 12.55, 16.72], [1.4, 10.7, 16.72], [0.0, 9.3, 16.76], [2.33, 11.63, 18.31], [3.76, 10.19, 18.31], [0.89, 13.06, 18.31], [4.66, 9.3, 19.85], [1.43, 10.69, 19.88], [3.22, 12.59, 19.89], [3.79, 10.29, 21.32], [0.89, 13.01, 21.39], [2.31, 11.63, 21.37], [4.71, 9.39, 22.87], [3.17, 12.59, 22.86], [1.59, 10.68, 22.96], [2.76, 11.54, 24.51], [4.63, 12.42, 24.92], [3.87, 9.93, 24.56], [0.51, 9.52, 37.69], [2.84, 10.92, 37.69], [2.14, 9.52, 35.53], [-0.18, 10.92, 35.53], [3.78, 9.52, 33.37], [1.45, 10.92, 33.37], [0.77, 9.5, 31.12], [3.14, 10.92, 31.24], [2.32, 9.52, 29.19], [-0.0, 10.91, 28.9], [4.44, 9.67, 26.4], [2.16, 10.96, 27.06], [0.51, 12.31, 37.69], [2.84, 13.71, 37.69], [2.14, 12.31, 35.53], [-0.18, 13.71, 35.53], [3.78, 12.31, 33.37], [1.45, 13.71, 33.37], [0.77, 12.32, 31.14], [3.13, 13.71, 31.24], [2.33, 12.32, 29.21], [0.03, 13.73, 28.96], [4.62, 12.47, 26.71], [2.27, 13.75, 27.12], [0.51, 1.15, 37.69], [2.84, 2.55, 37.69], [2.14, 1.15, 35.53], [-0.18, 2.55, 35.53], [3.78, 1.15, 33.37], [1.45, 2.55, 33.37], [0.79, 1.16, 31.15], [3.16, 2.55, 31.24], [2.34, 1.21, 29.2], [0.02, 2.54, 28.89], [4.55, 0.99, 26.48], [2.15, 2.54, 27.01], [0.51, 3.94, 37.69], [2.84, 5.34, 37.69], [2.14, 3.94, 35.53], [-0.18, 5.34, 35.53], [3.78, 3.94, 33.37], [1.45, 5.34, 33.37], [0.79, 3.94, 31.13], [3.15, 5.34, 31.24], [2.34, 3.94, 29.19], [0.01, 5.32, 28.88], [4.58, 3.89, 26.58], [2.21, 5.32, 27.04], [0.51, 6.73, 37.69], [2.84, 8.13, 37.69], [2.14, 6.73, 35.53], [-0.18, 8.13, 35.53], [3.78, 6.73, 33.37], [1.45, 8.13, 33.37], [0.77, 6.73, 31.11], [3.12, 8.12, 31.23], [2.32, 6.69, 29.2], [-0.02, 8.12, 28.89], [4.54, 6.6, 26.57], [2.37, 8.14, 27.11]], "largest_force_eV_per_A": 0.392}, "notes_on_the_results": {"warnings": ["The joined cell has rearranged, moving an atom of O in MgSb₂O₆ by 1.3 Å, and another search could end elsewhere.", "The crystals have begun to react or mix, and the values include that. These atoms have lost at least half of their shortest bonds to their own crystal, and are bonded to the other: 1 O of MgSb₂O₆ (from Mg to Fe).", "Relaxation hadn't settled in the joined cell (0.39 eV/Å)."]}, "run_times": ["structure search with the learned potential PET-MAD and D3 (168 atoms): 657 s on 16 vCPUs (AMD EPYC).", "r²SCAN+rVV10 potentials and edges of a bulk crystal in our DFT code (18 atoms): 7 s on 16 vCPUs (AMD EPYC).", "HSE06 band edges of a bulk crystal in our DFT code (18 atoms): 8 s on 16 vCPUs (AMD EPYC).", "r²SCAN+rVV10 relaxation of a slab in our DFT code, 5 runs (60 to 168 atoms): 193 to 3,912 s each on 16 vCPUs (AMD EPYC, Intel Xeon).", "r²SCAN+rVV10 single point of a slab in our DFT code (168 atoms): 614 s on 60 vCPUs (Intel Xeon).", "r²SCAN+rVV10 single point of a slab in our DFT code, 2 runs (60 to 108 atoms): 142 to 175 s each on 16 vCPUs (Intel Xeon)."]}